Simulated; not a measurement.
{"formula": "Lu5Si3O", "space_group": "I4/mcm", "property": "plasma frequency and Fermi velocity", "method": {"name": "r²SCAN", "program": "The DFT code and BoltzTraP2 26.3.1", "known_error": "In our tests on 28 metals, its plasma frequencies missed the measured ones by 13% in the median and were mostly too high, most of all in the magnets Fe and FeSn, at 1.7 and 2.6 times the measured."}, "notes": ["BoltzTraP2 interpolated the bands from 957 irreducible k-points. The sums over the Fermi surface are at 300 K, without spin–orbit coupling. The plasma frequency is Drude's, unscreened. All electrons are taken to have one mean free path λ, which isn't calculated. Correlations that make electrons heavier are left out.", "These are the figures of the magnetic order that is given, and can change much with that order."], "caution": "The crystal's structure or ground state is in some doubt; see the notes after the results.", "structure": {"cell": {"a": 7.497, "c": 13.017}, "sites": [["Lu", "4c", 0, 0, 0], ["Lu", "16l", 0.1559, 0.6559, 0.1441], ["Si", "4a", 0, 0, 0.25], ["Si", "8h", 0.3602, 0.8602, 0], ["O", "4b", 0, 0.5, 0.25]], "relaxed_in": "r²SCAN", "starting_structure": "a guess, made by putting other elements into a known structure and scaling its cell"}, "values": {"plasma_frequency_eV": 2.17, "rms_fermi_velocity_1e5_m_per_s": 2.75, "resistivity_times_mean_free_path_1e-16_ohm_m2": 35.1, "lowest_plasma_frequency_eV": 1.61, "highest_plasma_frequency_eV": 2.4, "resistivity_times_mean_free_path_along_best_axis_1e-16_ohm_m2": 30.8, "resistivity_times_mean_free_path_along_worst_axis_1e-16_ohm_m2": 48.7, "spin_polarisation_of_current_percent": 26}, "ground_state": {"method": "r²SCAN", "program": "dft", "energy_above_hull_meV_per_atom": 34, "magnetic_order": "ferromagnetic"}, "notes_on_the_results": {"notes": ["The plasma frequency is 2.40 eV in the ab plane and 1.61 along c, with a root mean square of 2.17.", "The resistivity times λ is 30.8 × 10⁻¹⁶ Ω m² in the ab plane and 48.7 along c, with a harmonic mean of 35.1.", "The mean plasma frequency is 1.72 eV for the majority spin and 1.31 eV for the minority spin, which add in squares. In these sums the two spins have 0.41 and 0.07 states per eV and atom, with root-mean-square velocities of 2.36 and 4.40 × 10⁵ m/s. With one relaxation time, the current's spin polarisation is 26%, in favour of the majority spin.", "The remaining notes are on the crystal's structure and ground state.", "DFT often gives a metal weak moments that the real one lacks, so this one's may not be real."]}, "run_times": {"this_property": ["r²SCAN single point with band energies, 10 runs (18 atoms, 245 k-points, spin-polarised): from 33 s (bands at 27 k-points) to 2.6 min (bands at 320 k-points) on 16 vCPUs (AMD EPYC), summing to 18 min.", "BoltzTraP2, band interpolation and Boltzmann transport, 5 runs (18 atoms, 15 bands): from 4 s (66 irreducible k-points) to 10 s (957 irreducible k-points) on 4 vCPUs (Intel Xeon), summing to 29 s.", "Together these used 4.9 vCPU-hours."]}}